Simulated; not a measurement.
{"series": "Local modes of O on a site of F paired with another defect, in fluorite CaF₂", "what_changes": "the partner, with the pair's charge", "about": "These values are gathered from the members' own records, and the series may have further members that aren't given here. A pair of members is compared in the methods that have both. The methods disagree on it if two put it in opposite orders, each by more than any stated margin, and it's otherwise too close to tell if one is within that margin. Signs are counted likewise. A percentage is null where the mean size is within the margin. Agreement between methods doesn't show that they're right.", "quantities": [{"quantity": "the harmonic wavenumber of the highest local vibrational mode of the defect's light atoms and their neighbours, in cm⁻¹", "methods_and_checks": ["Plane-wave PAW DFT in VASP, by finite displacements, in cells of 64 to 224 sites. Each method relaxes the defect itself, on one fixed lattice. A mode counts as local only outside the host's phonon bands, so a defect with none may still vibrate faster than one whose mode lies in a gap between them. Another method's value is for the mode that is highest in r²SCAN, though it may not be that method's own highest. It's r²SCAN's value times their ratio, which may be from a smaller cell or fewer k-points. A small v is a vacancy. For modes of heavier atoms, r²SCAN passed a check against 45 measured lines in semiconductors, with none in an oxide. It found no mode for one. Its harmonic values of the rest were 2.0% off on average and 9% at worst, and its changes between defects in one host were 8% off, with the right sign in 269 of the 270 that were over 3%. HSE06 was about 2% off, and PBEsol and RPBE 3 to 4% too low."], "members": [{"member": "O_F–v_F(+1)", "note": "In r²SCAN it lies 2% above the host's phonon bands, but so near them that the longest longitudinal optical waves, which the cell lacks, may reach it. The light atom with the largest share is O (53%), which is nearest to Ca at 2.30 Å and Ca at 2.30 Å.", "r²SCAN": 448.0, "HSE06": 456.0, "PBEsol": 429.0, "RPBE": 455.0}, {"member": "O_F–v_F(-1)", "note": "In r²SCAN it lies 9% above the host's phonon bands. The light atom with the largest share is O (71%), which is nearest to Ca at 2.21 Å and Ca at 2.21 Å.", "r²SCAN": 477.0, "HSE06": 481.0, "PBEsol": 466.0, "RPBE": 483.0}, {"member": "O_F–v_F(0)", "note": "In r²SCAN it lies 16% above the host's phonon bands. The light atom with the largest share is O (74%), which is nearest to Ca at 2.21 Å and Ca at 2.21 Å.", "r²SCAN": 508.0, "HSE06": 511.0, "PBEsol": 492.0, "RPBE": 514.0}, {"member": "O_F–O_F(+1)", "note": "In r²SCAN it lies 169% above the host's phonon bands. The light atom with the largest share is O (50%), which is nearest to O at 1.34 Å and Ca at 2.31 Å.", "r²SCAN": 1184.0, "HSE06": 1282.0, "PBEsol": 1177.0, "RPBE": 1141.0}, {"member": "O_F–O_F(+2)", "note": "In r²SCAN it lies 246% above the host's phonon bands. The light atom with the largest share is O (50%), which is nearest to O at 1.22 Å and Ca at 2.54 Å.", "r²SCAN": 1519.0, "HSE06": 1684.0, "PBEsol": 1461.0}, {"member": "O_F–O_F(0)", "note": "In r²SCAN it lies 83% above the host's phonon bands. The light atom with the largest share is O (50%), which is nearest to O at 1.53 Å and Ca at 2.25 Å.", "r²SCAN": 803.0, "HSE06": 872.0, "PBEsol": 818.0, "RPBE": 782.0}, {"member": "O_F–F_i(-1)", "note": "In r²SCAN it lies 8% above the host's phonon bands. The light atom with the largest share is O (65%), which is nearest to F at 2.16 Å and Ca at 2.32 Å.", "r²SCAN": 474.0, "HSE06": 463.0, "PBEsol": 479.0, "RPBE": 477.0}, {"member": "O_F–F_i(0)", "note": "In r²SCAN it lies 102% above the host's phonon bands. The light atom with the largest share is O (55%), which is nearest to F at 1.48 Å and Ca at 2.37 Å. Its spin is undecided.", "r²SCAN": 889.0, "HSE06": 957.0, "PBEsol": 887.0, "RPBE": 849.0}, {"member": "Na_Ca–O_F(+2)", "note": "In r²SCAN it lies 104% above the host's phonon bands. The light atom with the largest share is O (55%), which is nearest to F at 1.41 Å and F at 1.76 Å. Its form may be metastable in r²SCAN. Its structure changed much as it was relaxed.", "r²SCAN": 899.0, "PBEsol": 863.0, "RPBE": 818.0}, {"member": "O_F–Y_Ca(+1)", "note": "In r²SCAN it lies 3% above the host's phonon bands, but so near them that the longest longitudinal optical waves, which the cell lacks, may reach it. The light atom with the largest share is O (26%), which is nearest to Y at 2.30 Å and Ca at 2.43 Å.", "r²SCAN": 455.0, "HSE06": 457.0, "PBEsol": 444.0, "RPBE": 457.0}, {"member": "O_F–Y_Ca(0)", "note": "In r²SCAN it lies 29% above the host's phonon bands. The light atom with the largest share is O (79%), which is nearest to Y at 2.10 Å and Ca at 2.29 Å.", "r²SCAN": 565.0, "HSE06": 571.0, "PBEsol": 554.0, "RPBE": 565.0}, {"member": "La_Ca–O_F(0)", "note": "In r²SCAN it lies 25% above the host's phonon bands. The light atom with the largest share is O (77%), which is nearest to La at 2.18 Å and Ca at 2.30 Å.", "r²SCAN": 550.0, "HSE06": 554.0, "PBEsol": 536.0, "RPBE": 548.0}], "agreement": {"margin": 10.0, "all methods": {"on_each_member's_sign": {"agree": 12, "disagree": 0}, "on_each_pair's_order": {"agree": 61, "disagree": 1, "too_close_to_tell": 4}}, "PBEsol against r²SCAN": {"on_each_member's_sign": {"agree": 12, "disagree": 0}, "on_each_pair's_order": {"agree": 63, "disagree": 0, "too_close_to_tell": 3}, "mean_difference": -13.8, "mean_absolute_difference_as_percent_of_the_mean_size": 2.3, "mean_absolute_difference_in_changes_between_members_as_percent_of_their_mean_size": 5.5}, "HSE06 against r²SCAN": {"on_each_member's_sign": {"agree": 11, "disagree": 0}, "on_each_pair's_order": {"agree": 51, "disagree": 0, "too_close_to_tell": 4}, "mean_difference": 37.8, "mean_absolute_difference_as_percent_of_the_mean_size": 5.6, "mean_absolute_difference_in_changes_between_members_as_percent_of_their_mean_size": 15.6}, "RPBE against r²SCAN": {"on_each_member's_sign": {"agree": 11, "disagree": 0}, "on_each_pair's_order": {"agree": 52, "disagree": 0, "too_close_to_tell": 3}, "mean_difference": -14.8, "mean_absolute_difference_as_percent_of_the_mean_size": 2.9, "mean_absolute_difference_in_changes_between_members_as_percent_of_their_mean_size": 11.1}}}]}